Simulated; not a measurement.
{"formula": "Ti2Mn12P7", "space_group": "P-6", "property": "Bader charges", "method": {"name": "r²SCAN, with Bader's analysis of the density", "program": "our DFT code", "known_error": "In our tests on over 100 crystals, our DFT code's and VASP's mean charges of an element differed by 0.01 e in the median, and by about 0.3 e at most, in perchlorates, where our DFT code's match a calculation with all the electrons."}, "notes": ["Sites are numbered by element in the order of the structure's list, and are given only where an element's atoms differ by 0.05 e or more.", "A range is over the atoms of one site, which the magnetic order or its distortion makes unlike.", "A Bader charge is not an oxidation state: in a salt it's usually smaller, and in an alloy it also counts how the atoms share the space.", "Our own script averages the atoms' charges, and gives any maximum of the density on a bond between two like atoms of a non-metal or metalloid to those atoms.", "Electrons between the atoms, as in an electride, count as an atom's unless the density has a maximum there.", "The remaining notes are on the crystal's structure and ground state.", "r²SCAN can give a metal moments that are too large, or that the real one lacks, and can choose the wrong order.", "r²SCAN's large moments on Mn made several metals' volumes over 5% too large in our tests."], "caution": "The crystal's structure or ground state is in some doubt; see the notes after the results.", "values": {"mean_charges_e": {"Ti": 1.47, "Mn": 0.53, "P": -1.33}, "charges_of_unlike_sites_e": {"Mn1": {"from": 0.41, "to": 0.47}, "Mn2": {"from": 0.43, "to": 0.51}, "Mn3": 0.42, "Mn4": 0.77, "P1": -1.18, "P2": -1.34, "P3": -1.36}, "mean_basin_volumes_Å3": {"Ti": 10.4, "Mn": 10.5, "P": 16.5}}, "structure": {"cell": {"a": 9.387, "c": 3.443}, "sites": [["Ti", "1a", 0, 0, 0], ["Ti", "1d", "1/3", "2/3", 0.5], ["Mn", "3j", 0.0997, 0.3837, 0], ["Mn", "3j", 0.3879, 0.2209, 0], ["Mn", "3k", 0.0557, 0.7687, 0.5], ["Mn", "3k", 0.5265, 0.0974, 0.5], ["P", "1e", "2/3", "1/3", 0], ["P", "3j", 0.0928, 0.6219, 0], ["P", "3k", 0.2377, 0.0439, 0.5]], "relaxed_in": "r²SCAN", "starting_structure": "a guess, made by putting other elements into another crystal's structure, and relaxing or resizing it with learned potentials"}, "ground_state": {"method": "r²SCAN", "program": "our DFT code", "energy_above_hull_meV_per_atom": 44, "magnetic_order": "antiferromagnetic"}, "notes_on_the_results": {"notes": ["The remaining notes are on the crystal's structure and ground state.", "A non-collinear magnetic order, of which none was calculated, is likely to be lower.", "In its magnetic order, a distortion strains the crystal by up to 0.5% and shifts atoms by up to 0.08 Å, which is averaged out in the structure that is given."]}, "run_times": {"this_property": ["Our DFT code, r²SCAN single point with Bader charges (42 atoms, 270 k-points, spin-polarised): 11 min on 16 vCPUs (AMD EPYC)."]}}